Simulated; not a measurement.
{"film": "amorphous In–W oxide (In:W = 14:1)", "defect": "one H in an oxygen vacancy", "series": "Single H atoms in oxygen vacancies in amorphous In–W oxide (In:W = 14:1), from site to site", "method": "Plane-wave PAW DFT in our DFT code, at the one k-point (¼, ¼, ¼) and at the film's own fixed lattice. r²SCAN found the structures, with the middle of a smooth cutoff at 330 eV in the searches and then at 540 eV. HSE06, DD-PBE0 and HISS are single points at those structures, at 510 eV. DD-PBE0 has 1/ε∞ = 0.24 of exact exchange, by the film's calculated ε∞, and HISS is a double range-separated hybrid. An even number of electrons was relaxed without spin, and then tested for a lower magnetic state in r²SCAN, but in the hybrids' single points only at saddles with a narrow gap, and where W has about a fifth or more of r²SCAN's highest filled level. \"HSE06, relaxed\" is no single point, but has each structure converged again in HSE06. At each charge DFT relaxed starting structures about the site, and for a full shell that stayed there a learned potential proposed more. The lowest form at the site was taken, which needn't be the lowest in the cell. Where hops were searched, it then settled, step by step, into any lower minimum that it reaches with its electrons kept, either over less than 0.2 eV or, if that minimum is no hop away, by a way no higher than its lowest hop. Values are for the settled form unless they say otherwise. No search was made for single electrons on one or two W ions, which r²SCAN may not hold. Only forms with the H on metal were searched, and a hydroxyl beside trapped electrons may lie lower, as one did by 1.1 eV in r²SCAN in a cell of amorphous SnO₂. Further electrons count as the defect's if a metal within 4.2 Å of the H has a good share of them, so their trap may be a new bond beside it. Some starts at −1 moved metals, an O or the H by 1 to 3 Å to make room for one, and how fast such a form arises is unknown. The learned potential followed up only the first round of those starts, and only where that gave a new or lower form. A hop moves an O or H by over 1.5 Å to another site, or changes what an H is bonded to. It keeps any trapped electrons at every minimum and saddle on its way, and in r²SCAN has a barrier back of at least 0.15 eV. Its barrier is r²SCAN's highest saddle over the start, with no zero-point energy or correction for images. Where it has several, those within 0.1 eV of that one were tested too, and some lower ones, as where its prefactor is large. Its rate adds the waiting time over any of them that lengthens the wait by a quarter or more in some method. An untested one may still be the slowest. A rate is along that one way, and counts no time in any minimum but the start. A hop's end may fall further. A single hop may be undone, so these aren't the activation energies of diffusion. Climbing-image nudged elastic bands (NEBs) ran towards the likeliest neighbouring minima. A saddle was sought at each hump, and any that converged was relaxed down both sides, until saddles, or NEBs with no hump, joined the two ends, or a few rounds had run. The lowest hops found are given, with each sort of end in turn. Rates are from harmonic transition-state theory with quantum modes and no thermal expansion, times Skodje and Truhlar's tunnelling factor for a parabolic barrier. A prefactor is one saddle's rate divided by exp(−barrier/kT), so it includes the zero-point energy, which the barrier leaves out. Every method's rate has r²SCAN's prefactor, in which any other mode within 15 cm⁻¹ of zero counts as 15. The modes are the whole cell's, at the lower cutoff. Structures and charges are r²SCAN's. A metal counts as bonded to O and to H within 2.65 and 2.45 Å for In and 2.55 and 2.25 Å for W. A bond to O is broken or made if it passes that by 0.15 Å on both sides. Coordinates are in Å from the O, the vacant site, the H or the middle of two H.", "film's_making": "The film is modelled by 6 cubic and periodic cells of 156 atoms, with no surface and no hydrogen of their own. They're fully oxidised (In at +3, W at +6), so no cation dopes them, and they have no carriers. A learned potential cooled each from a melt, at 30 K/ps from 1,900 to 700 K, at no pressure. Its cations began mixed at random, and cells so small can't show whether they would separate. 1 more of this film's cells was dropped for beginning to crystallise. r²SCAN relaxed the cells to zero pressure, though a cube keeps a shear stress, mostly of 1 to 2 GPa, and aged them: it put a vacancy (neutral, and +2) or a proton at each O, or a hydride beside each metal atom, relaxed, undid that and relaxed again, and kept forms that were over 0.04 eV lower with no O–O or metal–metal bond. A wider search can still find lower ones. A sputtered or ALD film isn't made so, and its structure may differ.", "known_errors": "A random sample of defects was repeated, across some tens of amorphous oxides of In or Sn with various other cations. At the same structures, 55 r²SCAN barriers differed in VASP by 0.04 eV (root mean square; 5% of their mean). Against the RPA at the same structures, 227 barriers differed by 14% of their mean in r²SCAN, 8% in HSE06, 7% in DD-PBE0 and 18% in HISS (root mean squares). On average r²SCAN's were 7% lower, and HISS's 7% higher. The following tests are of the same methods in amorphous In–Ga–Zn oxides, and not in this film. At 34 sites r²SCAN's search was repeated with twice the effort and another seed. Of their 50 lowest barriers, 37 stayed within 0.05 eV. The rest moved by a median of 24%, and three several-fold, mostly as the defect began in another form. At the full cutoff and with opposite finite differences, 12 hops' r²SCAN prefactors moved by 0.08 of a decade (root mean square; 20%), but the harmonic approximation itself wasn't tested. Converged again in cells eight times as large, in r²SCAN at the lower cutoff, 61 barriers moved by 0.10 eV (root mean square; 12% of their mean), and most where the defect rearranges the film widely. Nine more had saddles whose filled level lay over r²SCAN's conduction edge or within 0.3 eV of it, and at least four of those ionised. Even with their electrons kept at the defect, the nine fell by 25% on average (17% in HSE06 at those structures), and two by over 75%.", "lab_check": "Nothing that this method gives for defects in this film has been checked against measurements. Against six measured amorphous oxides with Sn or Mg, HSE06's gaps were on average 31% too narrow, and HISS's and DD-PBE0's 12 and 15% off (root mean squares). What follows is of the same method in oxides of In, Ga and Zn alone. We found no measured barrier or rate that is known to be this defect's, so these values are unchecked. Models of films' anneals and transistors' drift that were built on like calculations have missed their tests against measurements.", "cell": {"atoms": "In56 W4 O96", "side_Å": 12.72, "film's_density_g/cm³": 7.04}, "site": "cell 1, site 88 (In3), an O that was chosen at random, apart from its cell's others", "charges": [{"charge": "+1", "start": {"vacant_O_site_in_the_perfect_film": {"its_metals_(and_how_many_O_each_has)": "In at 2.08 Å (6 O), In at 2.12 Å (6 O), In at 2.12 Å (7 O)", "Bader_charge_e": -1.28, "electron's_potential_energy_over_the_mean_at_O_eV": 0.86}, "hydrogen_is": "H on metal", "hydrogen": [{"nearest_O_Å": 2.607, "its_metals": "In at 1.98 Å (5 O), In at 2.15 Å (5 O)", "Bader_charge_e": -0.49}]}, "search": "36 relaxations at neighbouring places, 7 NEBs and 10 saddles", "ionising": "It can give electrons to the conduction band, as it becomes a hydroxyl. In r²SCAN the lowest such way found has its top 1.07 eV over the start. That is only an upper bound, and has no rate, since the band lies well over its true edge at this k-point.", "hops": "None with a converged saddle and its electrons trapped all the way was found within about 3 eV, which doesn't show that there is none."}], "note_on_the_runs": "A run of rough relaxations has up to four, with the time of all and the steps of the longest.", "run_times": ["rough r²SCAN relaxations of a search, in our DFT code, 9 runs (156 atoms): 567 to 1,525 s each on 4 vCPUs (AMD EPYC, Intel Xeon).", "rough r²SCAN bands, with their saddles and descents, in our DFT code, 7 runs (156 atoms): 1,043 to 5,260 s each on 4 vCPUs (AMD EPYC, Intel Xeon).", "r²SCAN saddle search and single point, in our DFT code (156 atoms): 351 s on 8 vCPUs (AMD EPYC)."]}